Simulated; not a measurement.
{"material": "Fm-3m Au(110) on P-4m2 InGaAs₂(100) [zincblende (110)]", "family": "metals on semiconductors and insulators", "design": {"substrate": "InGaAs2", "film": "Au", "fit": 1}, "method": "One abrupt interface between two stoichiometric slabs in vacuum, at 0 K, with the film strained to the substrate. Indices are on the axes of each space group's standard setting. Each crystal was relaxed beforehand in r²SCAN+rVV10 in VASP. The learned potential PET-MAD ranked its faces and endings, and with D3 chose the arrangement, and but for magnetic metals and some other magnets set the film's thinning and inner displacements and each slab's far face, which DFT holds as they are. r²SCAN+rVV10 in our DFT code (PAW, 480 eV, dipole correction) relaxed up to 6 Å on each side of the interface, and the same atoms of each slab alone, for up to three pairs of endings. The values are those of the pair with the highest work of separation less the cost of its two cuts, which is the potential's less what the bare slabs gain in DFT. Band edges are those of the unstrained bulk crystals in HSE06, plus any spin–orbit shift from r²SCAN in VASP, lined up by the atoms' potentials in each slab's middle, and followed to the interface along any field there.", "check_against_measurements": {"summary": "The barriers were compared with published measurements on 249 pairs, whatever face was measured and with a pair's two barriers related by its measured gap, and were 0.45 eV off for electrons and 0.53 for holes (root mean square), with the largest misses on wide gaps. Their differences between two substrates under one metal beat predicting none, though for electrons only narrowly without the gaps of over 5 eV, but those between two metals on one substrate didn't: they were 0.44 eV off against 0.38, though 70% of those measured at 0.2 eV or more had the right sign. The works were compared with those of 62 pairs, mostly from liquid drops on ceramics or glass and then raised by 28% (the median by which the solid metals' calculated surface energies exceed their liquids' measured surface tensions), and were 0.76 J/m² too high on average, most of all on nitrides, SiC and diamond, and their differences were worse than predicting none (1.04 against 0.54 J/m²). The dipole is unchecked. Where two metals' barriers were calculated to differ by 0.65 eV or more, the measured difference was typically a third of that, so a ranking of metals is the calculation's, and may not hold in real contacts. The 25 electron barriers that were calculated at 0.6 eV or less, with 1.5 eV or more for holes, were 0.5 eV too low on average. About a fifth of the library was added after this comparison: most of its magnets, ordered alloys and semimetals, every crystal of over 24 atoms, and those with Pr, Nd or a noble gas. Eleven electron barriers with those metals, seven of them Cr's, were then 0.77 eV off, or 0.43 without Cr on BN, which was 2.2 eV too low. Three more were stopped unfinished.", "properties": {"electron barrier": {"bar": "missed, with an error in a change of substrate of 0.63 eV, against a bar of 0.40 and 1.31 for predicting no change", "least_change_taken_as_resolved": "0.65 eV"}, "hole barrier": {"bar": "missed, with an error in a change of substrate of 0.80 eV, against a bar of 0.40 and 1.71 for predicting no change", "least_change_taken_as_resolved": "0.8 eV"}}, "failed": {"a barrier's change between two metals on one substrate": "an error of 0.44 eV, against a bar of 0.40 and 0.38 for predicting no change", "work of separation": "an error in a change of 1.04 J/m², against a bar of 0.45 and 0.54 for predicting no change"}}, "known_limit": "Against measurements of liquid metals on crystals with a gap, this method's works of separation did worse than predicting no change. They are those of ideal, clean faces, and can be many times the measured ones, above all on diamond, SiC and nitrides.", "warnings": ["Under this face, InGaAs₂'s ordered cell has planes with unlike shares of In and Ga, where a random alloy's are alike. So its bare levels and the values belong to this ordering and ending, and needn't be the alloy's.", "InGaAs₂ is a small ordered cell, which stands for a crystal whose mixed atoms are usually disordered. Its gap and band edges may differ from a random one's by a few tenths of an eV.", "Nothing tests how far the two crystals would react in time, or whether this interface could be grown. Other faces, endings or oxygen contents can give very different values."], "caution": "Some of these results are doubtful; see the notes after them.", "substrate": {"formula": "InGaAs2", "space_group": "P-4m2", "lattice_lengths_A": [4.129, 4.129, 5.929], "face": "(100)", "cells_in_the_ending": 1, "outer_planes_before_relaxing": "InAs, GaAs at 2.1 Å", "on_the_relaxed_bare_face": "each element's outermost atom lies at a depth of 0.0 Å for As, 0.6 Å for In and 2.2 Å for Ga", "hse06_gap_eV": 0.56, "r2scan_rvv10_gap_without_spin_orbit_coupling_eV": 0.33, "spin_orbit_coupling_included": true, "bare_ionisation_energy_eV": 4.96, "bare_electron_affinity_eV": 4.4}, "film": {"formula": "Au", "space_group": "Fm-3m", "lattice_lengths_A": [4.112, 4.112, 4.112], "face": "(110)", "cells_in_the_ending": 1, "outer_planes_before_relaxing": "Au, Au at 1.5 Å, Au at 2.9 Å", "note": "The lattice lengths are the unstrained crystal's, and the bare levels the strained film's.", "bare_work_function_eV": 5.03}, "fit": "2 cells of Au(110) on 1 of InGaAs₂(100), with [001] along [010], in 24.5 Å² and 40 atoms; the film is strained by +2.0% and +0.4% in the plane and −1.4% along its normal", "values": {"electron_barrier_eV": 0.16, "hole_barrier_eV": 0.4, "work_of_separation_J_per_m2": 1.51, "shortest_distance_across_A": 2.46, "interface_dipole_eV": 0.47}, "standard_errors": {"electron_barrier_eV": 0.2, "hole_barrier_eV": 0.2, "interface_dipole_eV": 0.2}, "definitions": {"electron_barrier_eV": "The substrate's conduction edge less the Fermi level.", "hole_barrier_eV": "The Fermi level less the substrate's valence edge.", "work_of_separation_J_per_m2": "The energy to part the interface into two relaxed slabs, with the film still strained.", "shortest_distance_across_A": "The shortest distance between an atom of the substrate and one of the film.", "interface_dipole_eV": "How far joining raises the film's levels against the substrate's, from where a common vacuum level puts them.", "standard_errors": "Rough allowances for tied endings, a field in a slab, charge in r²SCAN's bands or a semimetal's gap on the k-mesh. They aren't statistical, and leave out the method's own error."}, "search": ["the learned potential PET-MAD, with D3's dispersion, relaxed 32 placings of 2 pairs of endings, and has a work of separation of 1.42 J/m² for this one", "InGaAs₂ ends, before relaxing and in one cell of its face, in InAs, GaAs at 2.1 Å", "InGaAs₂'s indices are on its ordered cell's axes, and its (100) is the (110) face of its parent zincblende"], "other_endings": ["in the same DFT with InGaAs₂ ending in GaAs, InAs at 2.1 Å, which ranks 0.19 J/m² behind: electron barrier −0.02 eV, hole barrier 0.58 eV, dipole +0.43 eV and work of separation 1.32 J/m², with a bare ionisation energy of 5.18 eV for InGaAs₂ and Au–As nearest across (its joined cell's furthest atom, of Au, moved 0.24 Å; less sure, for charge in r²SCAN's own bands and a negative barrier)"], "bonding": "shortest distance across 2.46 Å (Au–As, the film's atom first); contacts within 1.17 times their covalent radii and 0.7 Å of both atoms' shortest: Au–As 8.2 per nm² at 2.46–2.92 Å, Au–In 8.2 per nm² at 2.83 Å", "structure": {"cell_A": [[4.129, 0.0, 0.0], [0.0, 5.929, 0.0], [0.0, 0.0, 48.0]], "symbols": "Ga As In As Ga As In As Ga As In As Ga As In As Ga As In As Ga As In As Au Au Au Au Au Au Au Au Au Au Au Au Au Au Au Au", "substrate_atoms": 24, "positions_from_the_learned_potential_A": [[2.06, 2.57, 7.29], [4.12, 1.47, 6.52], [0.0, 0.03, 8.76], [2.06, 4.35, 8.95], [2.07, 2.94, 10.99], [0.0, 1.56, 10.93], [0.0, 0.0, 13.03], [2.06, 4.33, 13.03], [2.06, 2.96, 15.09], [0.0, 1.6, 15.09], [0.0, 0.0, 17.16], [2.06, 4.33, 17.16], [2.06, 2.96, 19.22], [0.0, 1.6, 19.22], [0.0, 0.0, 21.29], [2.06, 4.33, 21.29], [2.06, 2.96, 23.35], [0.0, 1.6, 23.35], [4.13, 0.04, 25.46], [2.06, 4.37, 25.38], [2.06, 2.98, 27.38], [4.13, 1.63, 27.55], [4.12, 0.03, 29.62], [2.06, 4.3, 29.46], [4.12, 1.55, 41.48], [2.06, 0.07, 40.27], [4.12, 1.56, 38.68], [2.06, 0.08, 37.3], [4.12, 1.57, 35.85], [2.06, 0.09, 34.42], [4.13, 1.6, 32.93], [2.06, 0.24, 31.57], [4.12, 4.52, 41.48], [2.06, 3.04, 40.27], [4.12, 4.52, 38.68], [2.06, 3.04, 37.3], [4.12, 4.52, 35.85], [2.06, 3.04, 34.39], [4.12, 4.57, 32.95], [2.06, 3.06, 31.58]], "relaxed_positions_A": [[2.06, 2.57, 7.29], [4.12, 1.47, 6.52], [0.0, 0.03, 8.76], [2.06, 4.35, 8.95], [2.07, 2.94, 10.99], [0.0, 1.56, 10.93], [0.0, 0.0, 13.03], [2.06, 4.33, 13.03], [2.06, 2.96, 15.09], [0.0, 1.6, 15.09], [0.0, 0.0, 17.16], [2.06, 4.33, 17.16], [2.06, 2.96, 19.22], [0.0, 1.6, 19.22], [0.0, 0.0, 21.29], [2.06, 4.33, 21.29], [2.06, 2.96, 23.35], [0.0, 1.6, 23.35], [4.13, 0.02, 25.47], [2.06, 4.35, 25.37], [2.06, 2.94, 27.37], [4.13, 1.61, 27.57], [4.13, 0.03, 29.7], [2.06, 4.33, 29.4], [4.13, 1.56, 41.44], [2.06, 0.08, 40.23], [4.12, 1.56, 38.65], [2.06, 0.08, 37.26], [4.12, 1.59, 35.81], [2.06, 0.1, 34.45], [4.12, 1.66, 32.91], [2.06, 0.29, 31.62], [4.13, 4.52, 41.44], [2.06, 3.04, 40.23], [4.12, 4.53, 38.65], [2.06, 3.04, 37.26], [4.12, 4.51, 35.8], [2.06, 3.07, 34.34], [4.12, 4.64, 32.87], [2.06, 3.1, 31.53]], "largest_force_eV_per_A": 0.012}, "notes_on_the_results": {"warnings": ["The Fermi level has reached r²SCAN's own conduction band, whose carriers hold it back, so the barriers are less sure. The edges are read just behind the relaxed atoms."]}, "run_times": ["structure search with the learned potential PET-MAD and D3 (40 atoms): 87 s on 16 vCPUs (AMD EPYC).", "r²SCAN+rVV10 potentials and edges of a bulk crystal in our DFT code (4 atoms): 6 s on 16 vCPUs (AMD EPYC).", "HSE06 band edges of a bulk crystal in our DFT code (4 atoms): 7 s on 16 vCPUs (AMD EPYC).", "r²SCAN+rVV10 relaxation of a slab in our DFT code, 5 runs (16 to 40 atoms): 32 to 111 s each on 16 vCPUs (AMD EPYC).", "r²SCAN+rVV10 single point of a slab in our DFT code, 5 runs (16 to 40 atoms): 16 to 116 s each on 16 vCPUs (AMD EPYC)."]}